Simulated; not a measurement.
{"series": "added HX (1.8 per nm²), on a rearranged form of amorphous Al₂O₃ with OH", "what_changes": "the halogen X", "about": "These values are gathered from the members' own records, and the series may have further members that aren't given here. A pair of members is compared in the methods that have both. The methods disagree on it if two put it in opposite orders, each by more than any stated margin, and it's otherwise too close to tell if one is within that margin. Signs are counted likewise. A percentage is null where the mean size is within the margin. Agreement between methods doesn't show that they're right.", "quantities": [{"quantity": "the mean energy of HX(g) → HX(surface, split or whole), in eV", "methods_and_checks": ["r²SCAN+rVV10, on the lowest structures that a search on learned potentials and DFT's relaxations found. A mean or a change counts from the starting surface. RPBE, rev-vdW-DF2 and HSE06 are single points on the r²SCAN+rVV10 structures and lattice, and of those only rev-vdW-DF2 has dispersion. The cell keeps the untreated lattice, so a modified layer can be strained. Energies have no zero-point, thermal or spin–orbit terms, and none is a barrier. These values haven't been checked against measurements. The starting surface is a rearranged form, which a search with nothing added found below the surface as it was first made."], "members": [{"member": "F", "note": "Back bonds broken in the cell: 2. Added atoms that lie beneath a neighbour, other than H on N, O or a halogen: 0. Atoms other than H, N, O, S and halogens that lie over 1.2 Å from the starting places that they best match: 1 Al (up to 1.2 Å). Still whole: 0 of the 2 HF. New bonds to the starting surface's terminal groups aren't counted, though those can take part.", "r²SCAN+rVV10": -1.64, "RPBE": -1.12, "rev-vdW-DF2": -1.44, "HSE06": -1.44}, {"member": "Cl", "note": "Back bonds broken in the cell: 2. Added atoms that lie beneath a neighbour, other than H on N, O or a halogen: 0. Atoms other than H, N, O, S and halogens that lie over 1.2 Å from the starting places that they best match: 1 Al (up to 1.2 Å). Still whole: 0 of the 2 HCl. New bonds to the starting surface's terminal groups aren't counted, though those can take part.", "r²SCAN+rVV10": -1.4, "RPBE": -0.8, "rev-vdW-DF2": -1.2, "HSE06": -1.18}], "agreement": {"margin": 0.03, "all methods": {"on_each_member's_sign": {"agree": 2, "disagree": 0}, "on_each_pair's_order": {"agree": 1, "disagree": 0}}, "RPBE against r²SCAN+rVV10": {"on_each_member's_sign": {"agree": 2, "disagree": 0}, "on_each_pair's_order": {"agree": 1, "disagree": 0}, "mean_difference": 0.56, "mean_absolute_difference_as_percent_of_the_mean_size": 36.8, "mean_absolute_difference_in_changes_between_members_as_percent_of_their_mean_size": 33.3}, "rev-vdW-DF2 against r²SCAN+rVV10": {"on_each_member's_sign": {"agree": 2, "disagree": 0}, "on_each_pair's_order": {"agree": 1, "disagree": 0}, "mean_difference": 0.2, "mean_absolute_difference_as_percent_of_the_mean_size": 13.2, "mean_absolute_difference_in_changes_between_members_as_percent_of_their_mean_size": 0.0}, "HSE06 against r²SCAN+rVV10": {"on_each_member's_sign": {"agree": 2, "disagree": 0}, "on_each_pair's_order": {"agree": 1, "disagree": 0}, "mean_difference": 0.21, "mean_absolute_difference_as_percent_of_the_mean_size": 13.8, "mean_absolute_difference_in_changes_between_members_as_percent_of_their_mean_size": 8.3}}}, {"quantity": "the rise of the vacuum level over the slab's inside, in eV", "methods_and_checks": ["r²SCAN+rVV10, on the lowest structures that a search on learned potentials and DFT's relaxations found. A mean or a change counts from the starting surface. RPBE, rev-vdW-DF2 and HSE06 are single points on the r²SCAN+rVV10 structures and lattice, and of those only rev-vdW-DF2 has dispersion. The cell keeps the untreated lattice, so a modified layer can be strained. Energies have no zero-point, thermal or spin–orbit terms, and none is a barrier. These values haven't been checked against measurements. The starting surface is a rearranged form, which a search with nothing added found below the surface as it was first made. A rebuilt layer's shift of levels depends on the structure that its search ended in, which all the methods share. In 76 such layers a second search moved it by a mean 22% (0.24 eV) in r²SCAN+rVV10, and by up to 2 eV, with a change of sign. It moved 78 plain overlayers' shifts by a mean 4%, and seven of those by 0.05 to 0.5 eV."], "members": [{"member": "F", "r²SCAN+rVV10": 0.45, "RPBE": 0.45, "rev-vdW-DF2": 0.43, "HSE06": 0.46}, {"member": "Cl", "r²SCAN+rVV10": 0.73, "RPBE": 0.73, "rev-vdW-DF2": 0.68, "HSE06": 0.74}], "agreement": {"margin": 0.03, "all methods": {"on_each_member's_sign": {"agree": 2, "disagree": 0}, "on_each_pair's_order": {"agree": 1, "disagree": 0}}, "RPBE against r²SCAN+rVV10": {"on_each_member's_sign": {"agree": 2, "disagree": 0}, "on_each_pair's_order": {"agree": 1, "disagree": 0}, "mean_difference": 0.0, "mean_absolute_difference_as_percent_of_the_mean_size": 0.0, "mean_absolute_difference_in_changes_between_members_as_percent_of_their_mean_size": 0.0}, "rev-vdW-DF2 against r²SCAN+rVV10": {"on_each_member's_sign": {"agree": 2, "disagree": 0}, "on_each_pair's_order": {"agree": 1, "disagree": 0}, "mean_difference": -0.035, "mean_absolute_difference_as_percent_of_the_mean_size": 5.9, "mean_absolute_difference_in_changes_between_members_as_percent_of_their_mean_size": 10.7}, "HSE06 against r²SCAN+rVV10": {"on_each_member's_sign": {"agree": 2, "disagree": 0}, "on_each_pair's_order": {"agree": 1, "disagree": 0}, "mean_difference": 0.01, "mean_absolute_difference_as_percent_of_the_mean_size": 1.7, "mean_absolute_difference_in_changes_between_members_as_percent_of_their_mean_size": 0.0}}}, {"quantity": "the energy to take off H₂O(g), in eV", "methods_and_checks": ["r²SCAN+rVV10. Each value is one local removal from the lowest structure that a search found, with ligands from within 5 Å. What stays behind was only relaxed, so a value is an upper bound, and can jump by several eV between members with the atom that was within reach and how well its hole heals. All the methods share those structures, so their agreement doesn't make such a jump a trend in etching. None has been checked against a measurement. RPBE, rev-vdW-DF2 and HSE06 are single points on the r²SCAN+rVV10 structures and lattice, and of those only rev-vdW-DF2 has dispersion. The cell keeps the untreated lattice, so a modified layer can be strained. Energies have no zero-point, thermal or spin–orbit terms, and none is a barrier."], "members": [{"member": "F", "note": "Bonds cut: 1 Al–O. It had 2 of its 2 ligands already. With the rest in its lowest known form it would be 0.84 eV in r²SCAN+rVV10.", "r²SCAN+rVV10": 1.2, "RPBE": 0.47, "rev-vdW-DF2": 1.04, "HSE06": 0.84}, {"member": "Cl", "note": "Bonds cut: 1 Al–O. It had 2 of its 2 ligands already.", "r²SCAN+rVV10": 1.1, "RPBE": 0.39, "rev-vdW-DF2": 0.96, "HSE06": 0.77}], "agreement": {"margin": 0.03, "all methods": {"on_each_member's_sign": {"agree": 2, "disagree": 0}, "on_each_pair's_order": {"agree": 1, "disagree": 0}}, "RPBE against r²SCAN+rVV10": {"on_each_member's_sign": {"agree": 2, "disagree": 0}, "on_each_pair's_order": {"agree": 1, "disagree": 0}, "mean_difference": -0.72, "mean_absolute_difference_as_percent_of_the_mean_size": 62.6, "mean_absolute_difference_in_changes_between_members_as_percent_of_their_mean_size": 20.0}, "rev-vdW-DF2 against r²SCAN+rVV10": {"on_each_member's_sign": {"agree": 2, "disagree": 0}, "on_each_pair's_order": {"agree": 1, "disagree": 0}, "mean_difference": -0.15, "mean_absolute_difference_as_percent_of_the_mean_size": 13.0, "mean_absolute_difference_in_changes_between_members_as_percent_of_their_mean_size": 20.0}, "HSE06 against r²SCAN+rVV10": {"on_each_member's_sign": {"agree": 2, "disagree": 0}, "on_each_pair's_order": {"agree": 1, "disagree": 0}, "mean_difference": -0.345, "mean_absolute_difference_as_percent_of_the_mean_size": 30.0, "mean_absolute_difference_in_changes_between_members_as_percent_of_their_mean_size": 30.0}}}]}